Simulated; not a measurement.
{"formula": "UScPt6", "space_group": "P4/mmm", "property": "orbital make-up of the electronic states", "method": {"name": "r²SCAN, with Löwdin's projections of the states", "program": "our DFT code", "known_error": "In our tests on 61 crystals, our DFT code and VASP agreed within 0.05 eV on a centre and 1 point on a share nine times in ten, but another choice of orbitals often changes a share by 10 to 60% of itself, and typically moves a centre by 0.1 eV, or by 0.3 for an early metal's d and 0.7 for a metal's p."}, "notes": ["Our DFT code projects the states on free atoms' orbitals, made orthogonal by Löwdin's method, and our own script averages over energy, so counts and shares are approximate.", "A shell's centre is the mean energy of the middle 80% of its filled states, over all its element's atoms, and its marks are the means around their 10% and 90% points. Its count includes its share of the bonds, so a formally empty shell has one too.", "Energies are from the Fermi level, and states are counted down to −12 eV, or −17 for U 6d and Sc 3d. A shell may have gaps between its marks, so its centre is a mean and needn't be a level. Weight in a distant band can pull a mark far out, and the centre too.", "In reality the 5f states of U are much changed by spin–orbit coupling and by correlation, which are left out, so their figures are only a rough guide.", "Densities of states are of both spins, and are converged to about 5%, except beside narrow peaks and in dips. Those at the Fermi level are averaged over about 0.1 eV, so beside a steep edge they take in its tail.", "The rest of the states lies in shells that aren't named, such as most elements' outer s, or in no orbital, as between the atoms. Most metals' empty p shells aren't projected on, so their neighbours' counts and shares take in part of that weight.", "The d shells of U and Sc are wide enough to take in part of the neighbours' states, so their weight in the filled states and at the Fermi level can be too high.", "These states are calculated without spin–orbit coupling, which would split Pt 5d.", "The remaining notes are on the crystal's structure and ground state.", "A partly filled 5f shell has several states in r²SCAN, and a calculation can end in one that is up to 0.1 eV per atom above the lowest, with another gap and another ranking of the magnetic orders. In our tests, r²SCAN's volumes for metals with moments on uranium ran from 4% too small to 7% too large.", "DFT can miss strong correlation in the 5f bands of uranium, so the real states at the Fermi level may be quite different.", "r²SCAN can give a metal moments that are too large, or that the real one lacks, and can choose the wrong order."], "caution": "The crystal's structure or ground state is in some doubt; see the notes after the results.", "structure": {"cell": {"a": 5.741, "c": 4.074}, "sites": [["U", "1a", 0, 0, 0], ["Sc", "1c", 0.5, 0.5, 0], ["Pt", "2f", 0, 0.5, 0], ["Pt", "4k", 0.2532, 0.2532, 0.5]], "relaxed_in": "r²SCAN", "starting_structure": "a guess, made by putting other elements into another crystal's structure, and relaxing or resizing it with learned potentials"}, "values": {"filled_shells": {"U 6d": {"electrons_per_atom": 3.1, "centre_eV": -4.21, "lower_mark_eV": -6.4, "upper_mark_eV": -1.2}, "U 5f": {"electrons_per_atom": 2.8, "centre_eV": -1.51, "lower_mark_eV": -4.2, "upper_mark_eV": -0.1}, "Sc 3d": {"electrons_per_atom": 1.8, "centre_eV": -3.27, "lower_mark_eV": -5.8, "upper_mark_eV": -0.8}, "Pt 5d": {"electrons_per_atom": 8.9, "centre_eV": -3.48, "lower_mark_eV": -5.6, "upper_mark_eV": -1.2}}, "states_at_the_fermi_level_per_eV_per_atom": 0.43, "mean_states_per_eV_per_atom_in_ranges_from_the_fermi_level": {"−1.5 to 0 eV": 0.81, "−0.3 to 0 eV": 0.9, "0 to 0.3 eV": 0.34, "0 to 1.5 eV": 0.76}, "shares_at_the_fermi_level_percent": {"Pt 5d": 50, "U 5f": 37, "U 6d": 3, "Sc 3d": 2, "the rest": 8}, "states_at_the_fermi_level_per_eV_per_atom_of_its_element": {"U 6d": 0.096, "U 5f": 1.24, "Sc 3d": 0.071, "Pt 5d": 0.29}}, "ground_state": {"method": "r²SCAN", "program": "our DFT code", "energy_above_hull_meV_per_atom": 0, "magnetic_order": "antiferromagnetic", "kind_of_order_is_decided_in_this_method": false}, "notes_on_the_results": {"notes": ["Within 1.5 eV of the Fermi level the density of states, per eV and atom and averaged over about 0.1 eV, is highest (1.98) at +1.40 eV. Within 1.5 eV of the Fermi level it is lowest (0.15) at +0.35 eV.", "The remaining notes are on the crystal's structure and ground state.", "The ground state's moments on uranium are the spins alone, without the orbital moments that spin–orbit coupling brings. The real moments on uranium, and their order, may be quite different, and in many such metals they vanish.", "The magnetic order is undecided, since the lowest states are too close to rank with confidence.", "In its magnetic order, a distortion strains the crystal by up to 0.2%, which is averaged out in the structure that is given."]}, "run_times": {"this_property": ["Our DFT code, r²SCAN single point with density of states (16 atoms, 6×6×6 k-mesh, 1,200-point k-mesh for the density of states, spin-polarised): 3.4 min on 16 vCPUs (Intel Xeon)."]}}